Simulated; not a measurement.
{"property": "how strain changes a point defect's energies", "host": "silicon", "formula": "Si", "defect": "Pd on a site of Si paired with an interstitial H", "symbol": "Pd_Si–H_i", "method": "Plane-wave PAW DFT, in a supercell of 256 sites with one k-point away from Γ, Gaussian smearing of 0.01 eV and no symmetry, at 0 K and without vibrations, dispersion or spin–orbit coupling. Each charge starts from its own lowest site, structure and spin, which a search of many sites, rebonded shapes and random moves had found in r²SCAN and HSE06, without strain and with an older build. Other low shapes or spins were tried again here, and any that came lower was taken. HSE06 relaxed the atoms to 0.005 eV/Å without strain, and to 0.01 at each strain of the series. DD-r²SCAN and r²SCAN each moved the atoms again, without strain. Each method has its own lattice and elastic constants, and its cutoff's middle is 510 eV in HSE06, 570 eV in DD-r²SCAN and 570 eV in r²SCAN. DD-r²SCAN is a dielectric-dependent global hybrid on r²SCAN, whose 8.5% of exact exchange is the inverse of r²SCAN's optical permittivity. G₀W₀ gives only the slope of the host's gap, on r²SCAN's orbitals and lattice and among 6×6×6 k-points, and warned that its gap or screening isn't converged. Each relaxed cell was searched for lower electronic states, with an open shell's net spin held. A strained one starts from the unstrained structure and magnetic order, so another form may come lower under strain. Dipoles come from the stress less the perfect supercell's, averaged over the defect's own symmetry. Charged formation energies have Kumagai and Oba's correction, with r²SCAN's static permittivity and its slope in the strain. Their dipoles take the band edge's own slope, in place of the program's estimated offset.", "known_error": "Against measurements, and as a share of their mean size, HSE06 missed the volumes of 12 dopants in Si, Ge, GaAs and diamond by 20% on average, the pressure shifts of 16 levels in Si, Ge, GaAs and InP by 19%, and the traceless dipoles of 6 defects in Si and diamond by 26%, with every clear sign right. Most of those levels' shifts are largely the band's own. No other host was checked, and so no oxide or nitride.", "definitions": "Strain and stress are positive in tension. The conventional cell's a lies along x and its b in the plane of x and y, and tensors are listed as xx, yy, zz, yz, xz and xy. The elastic dipole is minus the formation energy's slope in the strain, with the atoms' chemical potentials fixed. The relaxation volume is that energy's slope in the pressure, where 1 Å³ is 6.24 meV/GPa. It's the crystal's change of volume at a fixed number of sites. An atom's listed neighbours are only its nearest, and may leave out bonds that are over about a tenth longer. A charged defect's values depend on where its electrons go, and have the Fermi level tied to the valence band's top unless they name the conduction band. Where a strain splits either edge, dipoles and slopes take its mean, while the series takes the highest valence state and the lowest conduction one. Under biaxial strain the crystal is a film on the named plane with a free face, and under uniaxial stress a bar along the named direction with free sides, both by linear elasticity. Planes or directions that are alike in HSE06 are listed apart where another method tells them apart. They may be alike only by chance. Otherwise that method's state has less symmetry, or a slight distortion was averaged away in HSE06, and then which of them is singled out is arbitrary. Slopes are for the printed orientation under each equivalent plane or direction. The series takes at each sign the one that lowers the energy most, as if the defect could turn. Each charge is oriented and turned by itself, so the difference of two charges' printed slopes needn't be a level's.", "notes": ["At the charge -1: Another spin lay close in the search, so the spin is uncertain.", "At a biaxial strain of -2% in HSE06, the charge +1 may have changed its form, as an atom moved 0.40 Å.", "At a biaxial strain of +1% in HSE06, the charge 0 may have changed its form, as an atom moved 0.31 Å.", "At a biaxial strain of +2% in HSE06, the charge 0 may have changed its form, as an atom moved 0.31 Å.", "At a biaxial strain of +1% in HSE06, the charge -1 may have changed its form, as an atom moved 0.47 Å.", "At a biaxial strain of +2% in HSE06, the charge -1 may have changed its form, as an atom moved 0.90 Å."], "host_crystal": {"space_group": "Fd-3m", "a_b_c_Å": {"HSE06": [5.439, 5.439, 5.439], "DD-r²SCAN": [5.438, 5.438, 5.438], "r²SCAN": [5.444, 5.444, 5.444]}, "volume_per_atom_Å3": {"HSE06": 20.11, "DD-r²SCAN": 20.1, "r²SCAN": 20.17}, "bulk_modulus_GPa": {"HSE06": 98, "DD-r²SCAN": 99, "r²SCAN": 97}, "elastic_constants_in_HSE06_GPa": {"C11": 169, "C12": 63, "C44": 81}, "band_gap_eV": {"HSE06": 1.14, "DD-r²SCAN": 1.13, "r²SCAN": 0.77}, "gap_under_pressure_meV_per_GPa": {"HSE06": -17.8, "DD-r²SCAN": -17.0, "r²SCAN": -17.7, "G₀W₀": -15.4}, "dipole_to_add_per_unit_charge_for_the_conduction_band_in_HSE06_eV": [-1.7, -1.7, -1.7, 0.0, 0.0, 0.0]}, "states": [{"charge": 1, "net_spin_μB": 0, "structure_in_HSE06": {"point_group_within_0.04_Å": "m", "in_words": "One H lies between the sites, with 1 Si at 1.64 Å and 1 Pd at 1.69 Å. One Pd has 1 H at 1.69 Å and 4 Si at 2.33 to 2.48 Å, and lies 0.26 Å from a site of Si, which in the perfect crystal has 4 neighbours at a mean 2.35 Å. The host's other largest moves are Si by 0.33 Å.", "nearest_atoms_Å": ["H 0.20 -0.58 0.58", "Pd -0.20 0.58 -0.58", "Si -1.34 -0.98 0.98", "Si -1.20 2.07 -2.07", "Si 1.37 1.97 0.65", "Si 1.37 -0.65 -1.97"]}, "elastic_dipole_eV": {"HSE06": [-4.8, 3.2, 3.2, -8.3, -1.7, 1.7], "DD-r²SCAN": [-4.7, 3.4, 3.4, -8.2, -1.6, 1.6], "r²SCAN": [-4.5, 3.4, 3.4, -8.0, -1.4, 1.4]}, "relaxation_volume_Å3": {"HSE06": 0.9, "DD-r²SCAN": 1.1, "r²SCAN": 1.3}, "relaxation_volume_with_the_Fermi_level_at_the_conduction_band_Å3": {"HSE06": -1.9, "DD-r²SCAN": -1.6, "r²SCAN": -1.5}, "slopes_of_the_formation_energy": {"meV_per_%_of_biaxial_strain": {"(0 0 1), (0 1 0)": {"HSE06": 39, "DD-r²SCAN": 38, "r²SCAN": 36}, "(1 0 0)": {"HSE06": -100, "DD-r²SCAN": -102, "r²SCAN": -101}}, "meV_per_%_of_strain_under_uniaxial_stress": {"[1 1 0], [1 0 -1]": {"HSE06": 1, "DD-r²SCAN": 1, "r²SCAN": 2}, "[1 -1 0], [1 0 1]": {"HSE06": 36, "DD-r²SCAN": 35, "r²SCAN": 31}, "[0 1 1]": {"HSE06": 41, "DD-r²SCAN": 40, "r²SCAN": 37}, "[0 1 -1]": {"HSE06": -135, "DD-r²SCAN": -135, "r²SCAN": -132}}}}, {"charge": 0, "net_spin_μB": 1, "structure_in_HSE06": {"point_group_within_0.04_Å": "1", "in_words": "One H lies between the sites, with 1 Pd at 1.67 Å and 1 Si at 1.69 Å. One Pd has 1 H at 1.67 Å and 4 Si at 2.33 to 2.43 Å, and lies 0.21 Å from a site of Si, which in the perfect crystal has 4 neighbours at a mean 2.35 Å. The largest moments, in μB, are 0.21 on Si and 0.19 on Pd.", "nearest_atoms_Å": ["H 0.20 -0.48 0.65", "Pd -0.20 0.48 -0.65", "Si -1.37 -1.09 0.78", "Si -1.26 1.83 -2.22", "Si 1.21 -0.80 -2.10", "Si 1.35 1.86 0.60"]}, "Bader_charges_and_volumes_in_HSE06": "H -0.42 e and 6.0 Å³; Pd -0.83 e and 23.5 Å³", "elastic_dipole_eV": {"HSE06": [-5.3, 2.6, 4.6, -4.7, 1.3, 3.8], "DD-r²SCAN": [-4.3, 1.9, 4.3, -5.1, 1.7, 4.2], "r²SCAN": [-3.9, 1.8, 4.1, -5.0, 1.8, 4.1]}, "relaxation_volume_Å3": {"HSE06": 1.0, "DD-r²SCAN": 1.1, "r²SCAN": 1.2}, "slopes_of_the_formation_energy": {"meV_per_%_of_biaxial_strain": {"(0 0 1)": {"HSE06": 61, "DD-r²SCAN": 55, "r²SCAN": 50}, "(0 1 0)": {"HSE06": 26, "DD-r²SCAN": 14, "r²SCAN": 11}, "(1 0 0)": {"HSE06": -111, "DD-r²SCAN": -94, "r²SCAN": -88}}, "meV_per_%_of_strain_under_uniaxial_stress": {"[1 1 0]": {"HSE06": -12, "DD-r²SCAN": -19, "r²SCAN": -20}, "[1 -1 0]": {"HSE06": 69, "DD-r²SCAN": 70, "r²SCAN": 67}, "[1 0 -1]": {"HSE06": 27, "DD-r²SCAN": 25, "r²SCAN": 24}, "[0 1 1]": {"HSE06": -1, "DD-r²SCAN": 10, "r²SCAN": 12}, "[1 0 1]": {"HSE06": -2, "DD-r²SCAN": -12, "r²SCAN": -14}, "[0 1 -1]": {"HSE06": -102, "DD-r²SCAN": -98, "r²SCAN": -94}}}}, {"charge": -1, "net_spin_μB": 0, "structure_in_HSE06": {"point_group_within_0.04_Å": "1", "in_words": "One Pd has 1 H at 1.61 Å and 4 Si at 2.34 to 2.37 Å, and lies 0.23 Å from a site of Si, which in the perfect crystal has 4 neighbours at a mean 2.35 Å. One H lies between the sites, with 1 Pd at 1.61 Å.", "nearest_atoms_Å": ["Pd -0.24 0.33 -0.70", "H 0.24 -0.33 0.70", "Si -1.60 -1.21 0.49", "Si 1.38 1.59 0.42", "Si -1.46 1.48 -2.33", "Si 1.12 -0.91 -2.18"]}, "Bader_charges_and_volumes_in_HSE06": "Pd -1.01 e and 23.3 Å³; H -0.16 e and 5.2 Å³", "elastic_dipole_eV": {"HSE06": [2.2, -3.3, 0.7, -5.0, 2.2, 7.1], "DD-r²SCAN": [2.2, -2.9, 0.9, -5.4, 2.3, 6.8], "r²SCAN": [2.5, -2.8, 1.0, -5.4, 2.1, 6.4]}, "relaxation_volume_Å3": {"HSE06": -0.2, "DD-r²SCAN": 0.2, "r²SCAN": 0.4}, "relaxation_volume_with_the_Fermi_level_at_the_conduction_band_Å3": {"HSE06": 2.6, "DD-r²SCAN": 2.9, "r²SCAN": 3.2}, "slopes_of_the_formation_energy": {"meV_per_%_of_biaxial_strain": {"(0 0 1)": {"HSE06": 17, "DD-r²SCAN": 13, "r²SCAN": 10}, "(0 1 0)": {"HSE06": -53, "DD-r²SCAN": -53, "r²SCAN": -55}, "(1 0 0)": {"HSE06": 42, "DD-r²SCAN": 36, "r²SCAN": 36}}, "meV_per_%_of_strain_under_uniaxial_stress": {"[1 1 0]": {"HSE06": -68, "DD-r²SCAN": -66, "r²SCAN": -63}, "[1 -1 0]": {"HSE06": 84, "DD-r²SCAN": 78, "r²SCAN": 72}, "[1 0 -1]": {"HSE06": -1, "DD-r²SCAN": 0, "r²SCAN": -3}, "[0 1 1]": {"HSE06": 73, "DD-r²SCAN": 74, "r²SCAN": 75}, "[1 0 1]": {"HSE06": -48, "DD-r²SCAN": -49, "r²SCAN": -48}, "[0 1 -1]": {"HSE06": -34, "DD-r²SCAN": -41, "r²SCAN": -41}}}}], "levels": [{"transition": "(+1/0)", "above_the_valence_band_eV": {"HSE06": 0.46, "DD-r²SCAN": 0.42, "r²SCAN": 0.28}, "growth_of_its_distance_from_the_valence_band_meV_per_GPa": {"HSE06": 1, "DD-r²SCAN": 0, "r²SCAN": -1}, "growth_of_its_distance_from_the_conduction_band_meV_per_GPa": {"HSE06": -18, "DD-r²SCAN": -17, "r²SCAN": -17}}, {"transition": "(0/-1)", "above_the_valence_band_eV": {"HSE06": 0.82, "DD-r²SCAN": 0.81, "r²SCAN": 0.63}, "growth_of_its_distance_from_the_valence_band_meV_per_GPa": {"HSE06": -8, "DD-r²SCAN": -6, "r²SCAN": -5}, "growth_of_its_distance_from_the_conduction_band_meV_per_GPa": {"HSE06": -10, "DD-r²SCAN": -11, "r²SCAN": -13}}], "agreement_of_the_methods": "Each of the defect's volumes and slopes has 3 methods. Of the 29 that aren't close to zero, they differ on the sign of 1 (the uniaxial slope for the charge 0 on [0 1 1]), and their range is a median 14% of the largest size. They agree on the order of the charges' volumes.", "series_in_HSE06": {"hydrostatic_pressure": {"volume_change_%": [-1.5, 0.0, 1.5], "pressure_GPa": [1.52, 0.0, -1.42], "band_gap_eV": [1.109, 1.136, 1.162], "charge_+1": {"change_in_formation_energy_meV": [8, 0, -10], "the_same_at_the_conduction_band_meV": [-19, 0, 16], "mean_distance_from_H_to_its_1_nearest_Si_Å": [1.638, 1.639, 1.638], "mean_distance_from_Pd_to_its_1_nearest_H_Å": [1.69, 1.691, 1.693]}, "charge_0": {"change_in_formation_energy_meV": [8, 0, -10], "mean_distance_from_H_to_its_1_nearest_Pd_Å": [1.667, 1.668, 1.669], "mean_distance_from_Pd_to_its_1_nearest_H_Å": [1.667, 1.668, 1.669]}, "charge_-1": {"change_in_formation_energy_meV": [-4, 0, 0], "mean_distance_from_Pd_to_its_1_nearest_H_Å": [1.614, 1.614, 1.616], "mean_distance_from_H_to_its_1_nearest_Pd_Å": [1.614, 1.614, 1.616]}, "(+1/0)_above_the_valence_band_eV": [0.458, 0.457, 0.457], "(0/-1)_above_the_valence_band_eV": [0.805, 0.818, 0.828]}, "biaxial_strain_on_(0 0 1)_unless_another_is_named": {"strain_%": [-2.0, -1.0, 0.0, 1.0, 2.0], "stress_GPa": [-3.92, -1.9, 0.0, 1.8, 3.49], "volume_change_per_unit_strain": 1.26, "band_gap_eV": [0.89, 1.015, 1.136, 0.965, 0.8], "rise_of_the_valence_top_beyond_its_mean_slope_meV": [97, 46, 0, 86, 169], "what_spin–orbit_coupling_would_add_to_that_rise_meV": [0, 0, 0, -14, -15], "charge_+1": {"plane": ["(0 0 1)", "(0 0 1)", null, "(1 0 0)", "(1 0 0)"], "change_in_formation_energy_meV": [-66, -14, 0, -18, -43], "the_same_at_the_conduction_band_meV": [-312, -135, 0, -189, -379], "mean_distance_from_H_to_its_1_nearest_Si_Å": [1.652, 1.641, 1.639, 1.632, 1.629], "mean_distance_from_Pd_to_its_1_nearest_H_Å": [1.689, 1.692, 1.691, 1.699, 1.705]}, "charge_0": {"plane": ["(0 0 1)", "(0 0 1)", null, "(1 0 0)", "(1 0 0)"], "change_in_formation_energy_meV": [-169, -72, 0, -140, -283], "mean_distance_from_H_to_its_1_nearest_Pd_Å": [1.677, 1.674, 1.668, 1.683, 1.691], "mean_distance_from_Pd_to_its_1_nearest_H_Å": [1.677, 1.674, 1.668, 1.683, 1.691]}, "charge_-1": {"plane": ["(1 0 0)", "(1 0 0)", null, "(0 1 0)", "(0 1 0)"], "change_in_formation_energy_meV": [-270, -117, 0, -195, -447], "mean_distance_from_Pd_to_its_1_nearest_H_Å": [1.625, 1.615, 1.614, 1.648, 1.674], "mean_distance_from_H_to_its_1_nearest_Pd_Å": [1.625, 1.615, 1.614, 1.648, 1.674]}, "(+1/0)_above_the_valence_band_eV": [0.354, 0.399, 0.457, 0.335, 0.218], "(0/-1)_above_the_valence_band_eV": [0.716, 0.773, 0.818, 0.762, 0.653]}, "uniaxial_stress_along_[1 1 0]_unless_another_is_named": {"strain_%": [-1.0, 0.0, 1.0], "stress_GPa": [-1.76, 0.0, 1.7], "volume_change_per_unit_strain": 0.59, "band_gap_eV": [1.027, 1.136, 1.048], "rise_of_the_valence_top_beyond_its_mean_slope_meV": [74, 0, 40], "what_spin–orbit_coupling_would_add_to_that_rise_meV": [-13, 0, -5], "charge_+1": {"direction": ["[0 1 1]", null, "[0 1 -1]"], "change_in_formation_energy_meV": [28, 0, -93], "the_same_at_the_conduction_band_meV": [-82, 0, -181], "mean_distance_from_H_to_its_1_nearest_Si_Å": [1.638, 1.639, 1.63], "mean_distance_from_Pd_to_its_1_nearest_H_Å": [1.69, 1.691, 1.698]}, "charge_0": {"direction": ["[1 -1 0]", null, "[0 1 -1]"], "change_in_formation_energy_meV": [-78, 0, -104], "mean_distance_from_H_to_its_1_nearest_Pd_Å": [1.669, 1.668, 1.681], "mean_distance_from_Pd_to_its_1_nearest_H_Å": [1.669, 1.668, 1.681]}, "charge_-1": {"direction": ["[1 -1 0]", null, "[1 1 0]"], "change_in_formation_energy_meV": [-177, 0, -117], "mean_distance_from_Pd_to_its_1_nearest_H_Å": [1.618, 1.614, 1.609], "mean_distance_from_H_to_its_1_nearest_Pd_Å": [1.618, 1.614, 1.609]}, "(+1/0)_above_the_valence_band_eV": [0.352, 0.457, 0.446], "(0/-1)_above_the_valence_band_eV": [0.718, 0.818, 0.805]}}, "run_times": ["HSE06 relaxation and search for lower states of the perfect supercell, in the DFT code (256 atoms): 48 s on one H200.", "HSE06 relaxation and search for lower states, in the DFT code, 4 runs (257 atoms): 69 to 119 s each on one H100.", "HSE06 relaxations and searches for lower states under strain of the perfect supercell, in the DFT code, 7 runs (256 atoms): 83 to 147 s each on one H200.", "HSE06 relaxations and searches for lower states under strain of the perfect supercell, in the DFT code (256 atoms): 84 s on one H100.", "HSE06 relaxations and searches for lower states under strain, in the DFT code, 3 runs (257 atoms): 445 to 567 s each on one H100.", "r²SCAN relaxation and search for lower states of the perfect supercell, in the DFT code (256 atoms): 229 s on 16 vCPUs (AMD EPYC).", "r²SCAN relaxation, in the DFT code (257 atoms): 358 s on 8 vCPUs (AMD EPYC 9755).", "r²SCAN relaxation, in the DFT code (257 atoms): 394 s on 16 vCPUs (AMD EPYC 9755).", "HSE06 relaxation, in the DFT code, 2 runs (257 atoms): 23 to 29 s each on one H100.", "DD-r²SCAN relaxation and search for lower states of the perfect supercell, in the DFT code (256 atoms): 62 s on one H200.", "DD-r²SCAN relaxation and search for lower states, in the DFT code, 3 runs (257 atoms): 78 to 99 s each on one H100.", "r²SCAN relaxation and search for lower states, in the DFT code, 3 runs (257 atoms): 309 to 1,099 s each on 16 vCPUs (AMD EPYC, AMD EPYC 9755)."]}